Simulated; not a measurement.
{"formula": "K3Tl(IO3)6", "space_group": "P-1", "property": "Bader charges", "method": {"name": "r²SCAN, with Bader's analysis of the density", "program": "our DFT code", "known_error": "In our tests on over 100 crystals, our DFT code's and VASP's mean charges of an element differed by 0.01 e in the median, and by about 0.3 e at most, in perchlorates, where our DFT code's match a calculation with all the electrons."}, "notes": ["A Bader charge is not an oxidation state: in a salt it's usually smaller, and in an alloy it also counts how the atoms share the space.", "Our own script averages the atoms' charges, and gives any maximum of the density on a bond between two like atoms of a non-metal or metalloid to those atoms.", "The values leave out spin–orbit coupling.", "The remaining notes are on the crystal's structure and ground state.", "The gap in r²SCAN is typically 20 to 30% too narrow, by our tests."], "values": {"mean_charges_e": {"K": 0.89, "Tl": 1.77, "I": 2.69, "O": -1.14}, "mean_basin_volumes_Å3": {"K": 19.6, "Tl": 15.8, "I": 16.5, "O": 16.6}}, "structure": {"cell": {"a": 6.974, "b": 7.1, "c": 10.729, "alpha": 98.15, "beta": 108.89, "gamma": 102.57}, "sites": [["K", "1a", 0, 0, 0], ["K", "2i", 0.3681, 0.0346, 0.7904], ["Tl", "1g", 0, 0.5, 0.5], ["I", "2i", 0.1375, 0.5621, 0.8825], ["I", "2i", 0.2198, 0.9712, 0.3968], ["I", "2i", 0.4374, 0.4669, 0.3037], ["O", "2i", 0.0071, 0.8558, 0.236], ["O", "2i", 0.0575, 0.6296, 0.717], ["O", "2i", 0.1112, 0.4203, 0.0968], ["O", "2i", 0.1221, 0.8321, 0.5073], ["O", "2i", 0.2981, 0.8064, 0.9773], ["O", "2i", 0.3179, 0.4583, 0.5401], ["O", "2i", 0.3929, 0.2007, 0.2623], ["O", "2i", 0.4136, 0.8487, 0.3764], ["O", "2i", 0.439, 0.4593, 0.8124]], "relaxed_in": "r²SCAN", "starting_structure": "a guess, made by putting other elements into another crystal's structure, and relaxing or resizing it with learned potentials"}, "ground_state": {"method": "r²SCAN", "program": "our DFT code", "energy_above_hull_meV_per_atom": 0, "magnetic_order": "none"}, "run_times": {"this_property": ["Our DFT code, r²SCAN single point with Bader charges (28 atoms, 96 k-points): 45 s on 16 vCPUs (Intel Xeon)."]}}